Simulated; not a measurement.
{"property": "nucleation of a metal on a surface: a small cluster, flat against heaped", "metal": "Ti", "atoms": 3, "substrate": "bare ZrN(100)", "series": ["Ti clusters on bare ZrN(100), by the number of atoms", "Clusters of 3 atoms on bare ZrN(100), by the metal", "Clusters of 3 Ti atoms, by the substrate"], "slab": "The slab was cut from the bulk crystal, with 4 atomic layers. The lowest 2 are held at the bulk's places. Its cell has 104 atoms. ", "method": "Plane-wave PAW DFT, with a dipole correction, a 3×3 k-mesh and 0.15 eV of Gaussian smearing, from which the energies are extrapolated to none. r²SCAN+rVV10 (cutoff 510 eV) chose the structures. RPBE (510 eV) and PBEsol (510 eV) relaxed those again wherever they give a value, with no wider search. All are on r²SCAN+rVV10's lattice. In the DFT code each final energy had a search for lower electronic states with collinear spins, which doesn't try every magnetic order. There is no spin–orbit, zero-point or thermal term, and no vibrations were calculated. The free atom is in each method's lowest state, which needn't be the real atom's.", "search": "The learned potentials PET-MAD-S v1.6.0 and PET-OMat-S v1.0.0 (with D3) and a third one relaxed 370 random, grown and altered starts, and any that split or came within 4.3 Å of its periodic image was dropped. r²SCAN+rVV10 at 450 eV on a 2×2 k-mesh shifted off Γ began to relax 6 of their low structures, and went on with 1, of which 1 had the full settings. A potential also chose some of the relaxations' steps, but every structure here ends on DFT's own forces (at most 0.06 eV/Å, or 0.08 in the other relaxed methods).", "definitions": "A cluster is heaped if an atom sits on top of others, or stands over 1.2 Å above one and clearly further from the slab, so an upright one counts. Any other is called flat, and can be tilted, puckered or even three-dimensional. Either may be a saddle. One under which a bond of the slab has parted counts apart, as reacted. Reactions, alloying and defects weren't searched for. But for their difference, the energies are of the lower of flat and heaped, and a positive binding is a gain.", "known_errors": "This method missed our own marks against measurements. In r²SCAN+rVV10, dimers' binding on metals had a median error of 47% (0.09 eV; always guessing the measured median gives 34%), too strong in 6 of 14, with the right sign in 10 of 11 changes over 0.1 eV. Lone atoms' binding, nearly all on metals, had a median error of 26% (0.53 eV; always guessing the measured median gives 15%), too strong in 21 of 26, with the right sign in 48 of 62 changes over 0.1 eV. Whether the flat cluster of six is the lower gave the observed wetting in 50 of 59 pairs, and wrongly said 'wets' in 9 and 'does not wet' in 0, while guessing that metals alone are wetted gets 50. No nitride, silica or passivated face was among these. A search of twice the effort from another seed, on 25 random pairs of this sort, ended over 0.1 eV lower for 8 of 129 structures and as much higher for 1 (by at most 1.2 eV, or 11% of that one's binding against free atoms). It found 6 forms that the first hadn't, and missed 3. With a denser mesh (and a metal one layer thicker) or a wider sheet, the binding per atom of 12 clusters of four against free atoms moved by at most 0.09 eV (2%). Heaped less flat moved by at most 0.11 eV (10% of its mean size), but for one case whose new search missed the lowest heap, by 2.0 eV.", "energies_eV": {"binding per atom, against lone adatoms": {"r²SCAN+rVV10": 0.67, "RPBE": 0.7, "PBEsol": 0.78}, "binding of the last atom, against a lone adatom": {"r²SCAN+rVV10": 1.0, "RPBE": 0.97, "PBEsol": 1.07}, "energy per atom over the bulk metal": {"r²SCAN+rVV10": 1.05, "RPBE": 1.25, "PBEsol": 1.19}, "binding per atom, against free atoms": {"r²SCAN+rVV10": 3.83, "RPBE": 3.57, "PBEsol": 4.63}}, "agreement_on_the_sign": {"binding per atom, against lone adatoms": "all 3 methods agree"}, "forms_not_found": {"heaped": "The potentials' search gave no heaped structure, so DFT tried none."}, "structures_in_r²SCAN+rVV10": {"surface_cell_ang": [[11.67, 0.0], [0.0, 11.67]], "flat": {"shape": "planar", "raised_atoms": 0, "distances_between_neighbours_ang": [2.74, 2.75], "each_atom's_nearest_in_the_slab_ang": ["N 1.98", "N 1.98", "N 1.95"], "heights_over_the_clean_slab's_highest_atom_but_H_ang": [1.92, 1.92, 1.87], "largest_move_of_a_slab_atom_but_H_ang": 0.16, "bader_charge_e": 0.8, "atoms'_Hirshfeld_moments_muB": [1.4, 1.4, 0.5], "moment_of_the_cell_muB": 3.6, "work_function_eV": 3.03, "binding_within_the_cluster_lifted_off_and_frozen_eV": 2.69, "binding_of_that_frozen_cluster_to_the_slab_eV": 8.8, "distance_to_its_periodic_image_ang": 7.8, "atoms_from_its_middle_ang": ["Ti 1.83 1.01 0.02", "Ti -2.07 0.23 0.02", "Ti 0.24 -1.24 -0.04"], "nearest_slab_atoms_ang": ["N 0.30 -1.49 -1.97", "N 2.09 1.21 -1.93", "N -2.40 0.32 -1.93", "Zr -0.18 0.89 -1.99", "Zr -2.00 -2.00 -1.94", "Zr 2.62 -1.08 -1.94", "Zr 1.64 3.53 -1.97", "Zr -2.88 2.61 -1.97", "Zr 0.76 -3.78 -1.97", "Zr 4.36 1.68 -1.96", "Zr -4.67 -0.15 -1.96"]}}, "lone_adatom": {"binding_against_the_free_atom_eV": {"r²SCAN+rVV10": 3.16, "RPBE": 2.87, "PBEsol": 3.85}, "in_r²SCAN+rVV10": {"each_atom's_nearest_in_the_slab_ang": ["N 1.94"], "heights_over_the_clean_slab's_highest_atom_but_H_ang": [1.88], "largest_move_of_a_slab_atom_but_H_ang": 0.1, "bader_charge_e": 0.14, "atoms'_Hirshfeld_moments_muB": [1.5], "moment_of_the_cell_muB": 2.1, "work_function_eV": 2.57}}, "free_atom's_unpaired_electrons": {"r²SCAN+rVV10": 4.0, "RPBE": 3.7, "PBEsol": 4.0}, "bulk_metal_cohesive_energy_eV": {"r²SCAN+rVV10": 4.88, "RPBE": 4.81, "PBEsol": 5.82}, "clean_slab_in_r²SCAN+rVV10": {"work_function_eV": 2.29}, "other_runs": "Those of the lone adatom, the clean slab and the other references are in this pair's record of two atoms, and each smaller cluster's in its own.", "run_times": ["relaxations with a learned potential, and not DFT, 3 runs (107 atoms): 1 to 12 s each on one shared H100.", "search for a cluster's structures on the learned potential PET-MAD-S v1.6.0 (107 atoms): 338 s on 8 vCPUs (Intel Xeon).", "search for a cluster's structures on the learned potential PET-OMat-S v1.0.0 (107 atoms): 299 s on 8 vCPUs (AMD EPYC).", "r²SCAN+rVV10 points of a first look at a cluster, in the DFT code, 2 runs (107 atoms): 253 to 435 s each on 16 vCPUs (AMD EPYC, Intel Xeon 6975P-C).", "r²SCAN+rVV10 points of a first look at a cluster (first steps chosen on PET-MAD-S v1.6.0, corrected to them), in the DFT code, 2 runs (107 atoms): 549 to 797 s each on 16 vCPUs (AMD EPYC, Intel Xeon).", "r²SCAN+rVV10 points of a first look at a cluster (first steps chosen on PET-OMat-S v1.0.0, corrected to them), in the DFT code, 2 runs (107 atoms): 310 to 470 s each on 16 vCPUs (AMD EPYC, Intel Xeon).", "r²SCAN+rVV10 points that relax a cluster, with the search for lower states (first steps chosen on PET-MAD-S v1.6.0, corrected to them), in the DFT code (107 atoms): 1,812 s on 32 vCPUs (AMD EPYC 9755).", "RPBE points that relax a cluster, with the search for lower states (first steps chosen on PET-MAD-S v1.6.0, corrected to them), in the DFT code (107 atoms): 1,674 s on 32 vCPUs (AMD EPYC 9755).", "PBEsol points that relax a cluster, with the search for lower states (first steps chosen on PET-MAD-S v1.6.0, corrected to them), in the DFT code (107 atoms): 529 s on 32 vCPUs (AMD EPYC).", "r²SCAN+rVV10 single points of a cluster lifted off its slab, with the search for lower states, in the DFT code (3 atoms): 639 s on 8 vCPUs (AMD EPYC 9755)."]}